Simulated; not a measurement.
{"property": "how strain changes a point defect's energies", "host": "4H-SiC", "formula": "SiC", "defect": "Be on a site of Si", "symbol": "Be_Si", "method": "Plane-wave PAW DFT, in a supercell of 400 sites with one k-point at Γ, Gaussian smearing of 0.01 eV and no symmetry, at 0 K and without vibrations, dispersion or spin–orbit coupling. Each charge starts from its own lowest site, structure and spin, which a search of many sites, rebonded shapes and random moves had found in r²SCAN and HSE06, without strain and with an older build. HSE06 relaxed the atoms to 0.005 eV/Å without strain, and to 0.01 at each strain of the series. DD-r²SCAN and r²SCAN each moved the atoms again, without strain. Each method has its own lattice and elastic constants, and its cutoff's middle is 390 eV in HSE06, 450 eV in DD-r²SCAN and 450 eV in r²SCAN. DD-r²SCAN is a dielectric-dependent global hybrid on r²SCAN, whose 15.1% of exact exchange is the inverse of r²SCAN's optical permittivity. G₀W₀ gives only the slope of the host's gap, on r²SCAN's orbitals and lattice and among 6×6×2 k-points. Each relaxed cell was searched for lower electronic states, with an open shell's net spin held. A strained one starts from the unstrained structure and magnetic order, so another form may come lower under strain. Dipoles come from the stress less the perfect supercell's, averaged over the defect's own symmetry. Charged formation energies have Kumagai and Oba's correction, with r²SCAN's static permittivity and its slope in the strain. Their dipoles take the band edge's own slope, in place of the program's estimated offset.", "known_error": "Against measurements, and as a share of their mean size, HSE06 missed the volumes of 12 dopants in Si, Ge, GaAs and diamond by 20% on average, the pressure shifts of 16 levels in Si, Ge, GaAs and InP by 19%, and the traceless dipoles of 6 defects in Si and diamond by 26%, with every clear sign right. Most of those levels' shifts are largely the band's own. No other host was checked, and so no oxide or nitride.", "definitions": "Strain and stress are positive in tension. The conventional cell's a lies along x and its b in the plane of x and y, and tensors are listed as xx, yy, zz, yz, xz and xy. The elastic dipole is minus the formation energy's slope in the strain, with the atoms' chemical potentials fixed. The relaxation volume is that energy's slope in the pressure, where 1 Å³ is 6.24 meV/GPa. It's the crystal's change of volume at a fixed number of sites. An atom's listed neighbours are only its nearest, and may leave out bonds that are over about a tenth longer. A charged defect's values depend on where its electrons go, and have the Fermi level tied to the valence band's top unless they name the conduction band. Where a strain splits either edge, dipoles and slopes take its mean, while the series takes the highest valence state and the lowest conduction one. Under biaxial strain the crystal is a film on the named plane with a free face, and under uniaxial stress a bar along the named direction with free sides, both by linear elasticity. Slopes are for the printed orientation under each equivalent plane or direction. The series takes at each sign the one that lowers the energy most, as if the defect could turn. Each charge is oriented and turned by itself, so the difference of two charges' printed slopes needn't be a level's. The values hold only for the printed form and its copies under the host's symmetry. Any form on an unlike site or along an unlike bond (basal instead of along c, or the reverse) wasn't strained, though it can lie close in energy and have slopes of the other sign.", "notes": ["At the charge 0: Another spin lay close in the search, so the spin is uncertain."], "host_crystal": {"space_group": "P6_3mc", "a_b_c_Å": {"HSE06": [3.073, 3.073, 10.056], "DD-r²SCAN": [3.069, 3.069, 10.048], "r²SCAN": [3.078, 3.078, 10.077]}, "volume_per_atom_Å3": {"HSE06": 10.28, "DD-r²SCAN": 10.25, "r²SCAN": 10.33}, "bulk_modulus_GPa": {"HSE06": 233, "DD-r²SCAN": 235, "r²SCAN": 227}, "elastic_constants_in_HSE06_GPa": {"C11": 528, "C12": 115, "C13": 58, "C33": 577, "C44": 171, "C66": 207}, "band_gap_eV": {"HSE06": 3.15, "DD-r²SCAN": 3.51, "r²SCAN": 2.61}, "gap_under_pressure_meV_per_GPa": {"HSE06": 2.4, "DD-r²SCAN": 3.0, "r²SCAN": 2.2, "G₀W₀": 4.4}, "dipole_to_add_per_unit_charge_for_the_conduction_band_in_HSE06_eV": [-2.6, -2.6, 6.7, 0.0, 0.0, 0.0]}, "states": [{"charge": 0, "net_spin_μB": 2, "structure_in_HSE06": {"point_group_within_0.04_Å": "m", "in_words": "One Be has 2 C at 1.76 to 1.85 Å and 2 C at 2.06 Å, and lies 0.17 Å from a site of Si, which in the perfect crystal has 4 neighbours at a mean 1.89 Å. The largest moments, in μB, are 0.37 on C, 0.37 on C, 0.19 on C and 0.11 on Be.", "nearest_atoms_Å": ["Be 0.00 0.00 0.00", "C 0.10 -0.06 1.76", "C -1.45 0.84 -0.79", "C 0.08 -1.90 -0.80", "C 1.68 0.88 -0.80"]}, "Bader_charges_and_volumes_in_HSE06": "Be +1.64 e and 2.1 Å³; the perfect host's C -2.87 e and 16.3 Å³; the perfect host's Si +2.87 e and 4.3 Å³", "elastic_dipole_eV": {"HSE06": [-2.8, -2.1, 3.0, -0.5, 0.9, 0.6], "DD-r²SCAN": [-1.9, -1.2, 2.8, -0.7, 1.1, 0.6], "r²SCAN": [-3.6, -3.6, 3.5, 0.0, 0.0, 0.0]}, "relaxation_volume_Å3": {"HSE06": -0.4, "DD-r²SCAN": 0.0, "r²SCAN": -0.9}, "slopes_of_the_formation_energy": {"meV_per_%_of_biaxial_strain": {"(0 0 1)": {"HSE06": 55, "DD-r²SCAN": 36, "r²SCAN": 78}}, "meV_per_%_of_strain_under_uniaxial_stress": {"[1 0 0], [0 1 0]": {"HSE06": 26, "DD-r²SCAN": 18, "r²SCAN": 31}, "[1 1 0]": {"HSE06": 13, "DD-r²SCAN": 6, "r²SCAN": 31}}}}, {"charge": -1, "net_spin_μB": 1, "structure_in_HSE06": {"point_group_within_0.04_Å": "m", "in_words": "One Be has 3 C at 1.82 Å, and lies 0.24 Å from a site of Si, which in the perfect crystal has 4 neighbours at a mean 1.89 Å. The largest moments, in μB, are 0.46 on C.", "nearest_atoms_Å": ["Be 0.00 0.00 0.00", "C -0.20 -1.66 -0.71", "C 1.34 1.01 -0.71", "C -0.19 0.11 1.81", "C -1.86 1.07 -0.77"]}, "Bader_charges_and_volumes_in_HSE06": "Be +1.65 e and 1.9 Å³", "elastic_dipole_eV": {"HSE06": [-2.4, -1.2, 3.3, 0.1, -0.2, 1.0], "DD-r²SCAN": [-1.9, -0.9, 3.6, 0.0, -0.1, 0.9], "r²SCAN": [-3.0, -1.5, 3.4, 0.1, -0.3, 1.3]}, "relaxation_volume_Å3": {"HSE06": 0.0, "DD-r²SCAN": 0.2, "r²SCAN": -0.3}, "relaxation_volume_with_the_Fermi_level_at_the_conduction_band_Å3": {"HSE06": -0.4, "DD-r²SCAN": -0.3, "r²SCAN": -0.6}, "slopes_of_the_formation_energy": {"meV_per_%_of_biaxial_strain": {"(0 0 1)": {"HSE06": 42, "DD-r²SCAN": 35, "r²SCAN": 51}}, "meV_per_%_of_strain_under_uniaxial_stress": {"[1 0 0], [0 1 0]": {"HSE06": 24, "DD-r²SCAN": 20, "r²SCAN": 30}, "[1 1 0]": {"HSE06": 3, "DD-r²SCAN": 2, "r²SCAN": 2}}}}, {"charge": -2, "net_spin_μB": 0, "structure_in_HSE06": {"point_group_within_0.1_Å": "3m", "in_words": "One Be has 4 C at 1.90 to 1.91 Å, and lies on a site of Si, which in the perfect crystal has 4 neighbours at a mean 1.89 Å.", "nearest_atoms_Å": ["Be 0.00 0.00 0.00", "C 1.55 0.89 -0.63", "C 0.00 -1.79 -0.63", "C -1.55 0.89 -0.63", "C 0.00 0.00 1.91"]}, "Bader_charges_and_volumes_in_HSE06": "Be +1.65 e and 1.9 Å³", "elastic_dipole_eV": {"HSE06": [-3.4, -3.4, 4.6, 0.0, 0.0, 0.0], "DD-r²SCAN": [-3.2, -3.2, 4.9, 0.0, 0.0, 0.0], "r²SCAN": [-3.6, -3.6, 4.6, 0.0, 0.0, 0.0]}, "relaxation_volume_Å3": {"HSE06": -0.5, "DD-r²SCAN": -0.3, "r²SCAN": -0.6}, "relaxation_volume_with_the_Fermi_level_at_the_conduction_band_Å3": {"HSE06": -1.3, "DD-r²SCAN": -1.3, "r²SCAN": -1.3}, "slopes_of_the_formation_energy": {"meV_per_%_of_biaxial_strain": {"(0 0 1)": {"HSE06": 77, "DD-r²SCAN": 73, "r²SCAN": 80}}, "meV_per_%_of_strain_under_uniaxial_stress": {"[1 0 0], [1 1 0], [0 1 0]": {"HSE06": 31, "DD-r²SCAN": 29, "r²SCAN": 32}}}}], "levels": [{"transition": "(0/-1)", "above_the_valence_band_eV": {"HSE06": 0.43, "DD-r²SCAN": 0.56, "r²SCAN": 0.27}, "growth_of_its_distance_from_the_valence_band_meV_per_GPa": {"HSE06": 2, "DD-r²SCAN": 1, "r²SCAN": 4}, "growth_of_its_distance_from_the_conduction_band_meV_per_GPa": {"HSE06": 0, "DD-r²SCAN": 2, "r²SCAN": -2}}, {"transition": "(-1/-2)", "above_the_valence_band_eV": {"HSE06": 1.18, "DD-r²SCAN": 1.36, "r²SCAN": 0.88}, "growth_of_its_distance_from_the_valence_band_meV_per_GPa": {"HSE06": -3, "DD-r²SCAN": -3, "r²SCAN": -2}, "growth_of_its_distance_from_the_conduction_band_meV_per_GPa": {"HSE06": 5, "DD-r²SCAN": 6, "r²SCAN": 4}}], "agreement_of_the_methods": "Each of the defect's volumes and slopes has 3 methods. Of the 10 that aren't close to zero, they agree on every sign, and their range is a median 32% of the largest size.", "series_in_HSE06": {"hydrostatic_pressure": {"volume_change_%": [-1.5, 0.0, 1.5], "pressure_GPa": [3.6, 0.0, -3.38], "band_gap_eV": [3.154, 3.146, 3.137], "charge_0": {"change_in_formation_energy_meV": [-13, 0, 4], "mean_distance_from_Be_to_its_2_nearest_C_Å": [1.813, 1.805, 1.803]}, "charge_-1": {"change_in_formation_energy_meV": [-5, 0, -2], "mean_distance_from_Be_to_its_3_nearest_C_Å": [1.812, 1.822, 1.831]}, "charge_-2": {"change_in_formation_energy_meV": [-14, 0, 8], "mean_distance_from_Be_to_its_4_nearest_C_Å": [1.884, 1.898, 1.912]}, "(0/-1)_above_the_valence_band_eV": [0.437, 0.428, 0.421], "(-1/-2)_above_the_valence_band_eV": [1.17, 1.179, 1.19]}, "biaxial_strain_on_(0 0 1)": {"strain_%": [-2.0, -1.0, 0.0, 1.0, 2.0], "stress_GPa": [-13.71, -6.58, 0.0, 6.06, 11.62], "volume_change_per_unit_strain": 1.8, "band_gap_eV": [2.986, 3.073, 3.146, 3.145, 3.042], "rise_of_the_valence_top_beyond_its_mean_slope_meV": [14, 3, 0, 62, 158], "charge_0": {"change_in_formation_energy_meV": [-198, -83, 0, 26, 8], "mean_distance_from_Be_to_its_2_nearest_C_Å": [1.841, 1.854, 1.805, 1.786, 1.781]}, "charge_-1": {"change_in_formation_energy_meV": [-153, -59, 0, -32, -121], "mean_distance_from_Be_to_its_3_nearest_C_Å": [1.806, 1.814, 1.822, 1.83, 1.838]}, "charge_-2": {"change_in_formation_energy_meV": [-212, -92, 0, -54, -188], "mean_distance_from_Be_to_its_4_nearest_C_Å": [1.865, 1.882, 1.898, 1.916, 1.933]}, "(0/-1)_above_the_valence_band_eV": [0.473, 0.452, 0.428, 0.37, 0.299], "(-1/-2)_above_the_valence_band_eV": [1.12, 1.147, 1.179, 1.157, 1.112]}, "uniaxial_stress_along_[1 0 0]_unless_another_is_named": {"strain_%": [-1.0, 0.0, 1.0], "stress_GPa": [-5.12, 0.0, 4.87], "volume_change_per_unit_strain": 0.71, "band_gap_eV": [3.04, 3.146, 3.068], "rise_of_the_valence_top_beyond_its_mean_slope_meV": [55, 0, 50], "charge_0": {"direction": ["[1 0 0]", null, "[1 1 0]"], "change_in_formation_energy_meV": [-42, 0, 4], "mean_distance_from_Be_to_its_2_nearest_C_Å": [1.837, 1.805, 1.792]}, "charge_-1": {"direction": ["[1 0 0]", null, "[1 1 0]"], "change_in_formation_energy_meV": [-88, 0, -48], "mean_distance_from_Be_to_its_3_nearest_C_Å": [1.822, 1.822, 1.831]}, "charge_-2": {"change_in_formation_energy_meV": [-143, 0, -71], "mean_distance_from_Be_to_its_4_nearest_C_Å": [1.892, 1.898, 1.905]}, "(0/-1)_above_the_valence_band_eV": [0.381, 0.428, 0.376], "(-1/-2)_above_the_valence_band_eV": [1.125, 1.179, 1.156]}}, "run_times": ["HSE06 relaxation and search for lower states of the perfect supercell, in the DFT code (400 atoms): 36 s on one H200.", "HSE06 relaxation and search for lower states, in the DFT code, 3 runs (400 atoms): 1,298 to 1,605 s each on 16 vCPUs (AMD EPYC, Intel Xeon).", "HSE06 relaxations and searches for lower states under strain of the perfect supercell, in the DFT code, 3 runs (400 atoms): 63 to 113 s each on one H200.", "HSE06 relaxations and searches for lower states under strain of the perfect supercell, in the DFT code (400 atoms): 61 s on one H100.", "HSE06 relaxations and searches for lower states under strain, in the DFT code, 3 runs (400 atoms): 6,921 to 19,208 s each on 16 vCPUs (AMD EPYC, Intel Xeon).", "DD-r²SCAN relaxation and search for lower states of the perfect supercell, in the DFT code (400 atoms): 45 s on one H100.", "DD-r²SCAN relaxation and search for lower states, in the DFT code, 3 runs (400 atoms): 43 to 68 s each on one H100.", "r²SCAN relaxation and search for lower states of the perfect supercell, in the DFT code (400 atoms): 122 s on 16 vCPUs (AMD EPYC).", "r²SCAN relaxation and search for lower states, in the DFT code, 3 runs (400 atoms): 116 to 1,002 s each on 16 vCPUs (AMD EPYC, Intel Xeon)."]}